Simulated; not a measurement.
{"formula": "AgPtF5", "space_group": "C2/c", "property": "Seebeck coefficient against doping and temperature", "of": {"carriers": "electrons"}, "method": {"name": "Boltzmann equation at a constant relaxation time, on r²SCAN's bands with spin–orbit coupling", "program": "The DFT code and BoltzTraP2 26.3.1", "known_error": "In our tests on 18 doped crystals with gaps under 1 eV in r²SCAN, it missed 76 measured coefficients by 24 μV/K in the median, and nine in ten by under 100."}, "notes": ["BoltzTraP2 interpolated the bands from 255 k-points that symmetry leaves distinct, and misses further points near the edges by about 1 meV.", "The undoped values hang on the gap, and the coefficient above all on the assumption that electrons and holes have the same relaxation time. At 300 K they hold only for a perfect crystal, since a real one's defects can outnumber so few carriers.", "Each mass is that of one parabolic band with as many electrons and the same conductivity or Seebeck coefficient. Those are of the electrons alone, and count the undoped crystal's own among them.", "While one sign of carrier conducts, the coefficient depends on how the relaxation time changes with energy, and not on its length. The second set of values has scattering in proportion to the density of states, which in doped crystals missed measurements by more, nearly always falling short, and sometimes had the wrong sign.", "Doping only moves the Fermi level in the static crystal's bands, which is crude at 10²¹ per cm³. Phonon drag and polarons are left out, and whether the crystal can be so doped or so heated isn't calculated.", "The remaining notes are on the crystal's structure and ground state.", "r²SCAN puts Cu's and Ag's filled d levels too high, so such a compound's gap is typically 1 to 2 eV too narrow, and can close."], "caution": "Some of these results are doubtful; see the notes after them.", "structure": {"cell": {"a": 8.713, "b": 9.872, "c": 6.387, "beta": 126.97}, "sites": [["Ag", "4e", 0, 0.1294, 0.25], ["Pt", "4c", 0.25, 0.25, 0], ["F", "4e", 0, 0.66, 0.25], ["F", "8f", 0.1381, 0.0827, 0.0117], ["F", "8f", 0.2436, 0.3028, 0.2881]], "relaxed_in": "r²SCAN", "starting_structure": "a guess, made by putting other elements into another crystal's structure, and relaxing or resizing it with learned potentials"}, "values": {"net_doping_per_cm3": [1e+18, 1e+19, 1e+20, 1e+21], "seebeck_coefficient_microvolt_per_K": {"300 K": [-740, -542, -344, -146], "600 K": [-410, -472, -384, -184], "900 K": [-331, -335, -343, -203]}, "seebeck_coefficient_with_scattering_by_density_of_states_microvolt_per_K": {"300 K": [-733, -536, -344, -178], "600 K": [-551, -557, -426, -228], "900 K": [-440, -439, -411, -248]}, "seebeck_coefficient_by_axis_microvolt_per_K": {"best conducting": {"300 K": [-745, -546, -348, -148], "600 K": [-561, -539, -388, -185], "900 K": [-409, -406, -371, -204]}, "second": {"300 K": [-653, -456, -258, -58], "600 K": [514, 441, -281, -100], "900 K": [369, 366, 305, -114]}, "third": {"300 K": [-654, -466, -269, -73], "600 K": [266, 57, -214, -121], "900 K": [196, 183, 34, -107]}}, "conductivity_over_relaxation_time_1e18_per_ohm_m_s": {"300 K": [0.01, 0.1, 1.0, 10], "600 K": [0.11, 0.16, 1.0, 10], "900 K": [0.94, 0.98, 1.5, 10]}, "conductivity_over_relaxation_time_by_axis_1e18_per_ohm_m_s": {"best conducting": {"300 K": [0.028, 0.28, 2.8, 29], "600 K": [0.29, 0.45, 3.0, 30], "900 K": [2.5, 2.6, 4.4, 30]}, "second": {"300 K": [0.0012, 0.012, 0.11, 0.65], "600 K": [0.033, 0.023, 0.06, 0.42], "900 K": [0.2, 0.19, 0.13, 0.33]}, "third": {"300 K": [0.00049, 0.0048, 0.046, 0.3], "600 K": [0.019, 0.017, 0.03, 0.21], "900 K": [0.11, 0.11, 0.1, 0.19]}}, "undoped_seebeck_coefficient_microvolt_per_K": {"300 K": -477, "600 K": -397, "900 K": -331}, "undoped_seebeck_coefficient_with_scattering_by_density_of_states_microvolt_per_K": {"300 K": -643, "600 K": -547, "900 K": -441}, "undoped_seebeck_coefficient_by_axis_microvolt_per_K": {"best conducting": {"300 K": -962, "600 K": -562, "900 K": -410}, "second": {"300 K": 934, "600 K": 518, "900 K": 369}, "third": {"300 K": 495, "600 K": 286, "900 K": 198}}, "undoped_conductivity_over_relaxation_time_1e18_per_ohm_m_s": {"300 K": 0.00026, "600 K": 0.11, "900 K": 0.93}, "undoped_conductivity_over_relaxation_time_by_axis_1e18_per_ohm_m_s": {"best conducting": {"300 K": 0.00057, "600 K": 0.27, "900 K": 2.5}, "second": {"300 K": 0.00014, "600 K": 0.035, "900 K": 0.2}, "third": {"300 K": 8e-05, "600 K": 0.019, "900 K": 0.11}}, "undoped_carriers_of_each_sign_per_cm3": {"300 K": 1.9e+16, "600 K": 9e+18, "900 K": 8.2e+19}, "fermi_level_above_the_conduction_band_bottom_eV": {"300 K": [-0.16, -0.1, -0.04, 0.04], "600 K": [-0.24, -0.22, -0.12, 0.02], "900 K": [-0.23, -0.22, -0.18, -0.01]}, "conductivity_mass_in_electron_masses": {"300 K": [2.8, 2.8, 2.8, 2.8], "600 K": [2.8, 2.8, 2.8, 2.8], "900 K": [2.8, 2.8, 2.8, 2.8]}, "seebeck_mass_in_electron_masses": {"300 K": [6.7, 6.7, 6.7, 5.8], "600 K": [4.7, 4.7, 4.7, 4.2], "900 K": [3.7, 3.7, 3.6, 3.3]}, "highest_power_factor_over_relaxation_time_1e10_W_per_m_K2_s": {"300 K": 22, "600 K": 34, "900 K": 42}, "doping_at_that_power_factor_per_cm3": {"300 K": 7e+20, "600 K": 1e+21, "900 K": 1e+21}, "seebeck_coefficient_at_that_power_factor_microvolt_per_K": {"300 K": -172, "600 K": -184, "900 K": -203}, "gap_of_these_bands_eV": 0.53}, "ground_state": {"method": "r²SCAN", "program": "dft", "energy_above_hull_meV_per_atom": 0, "magnetic_order": "none"}, "notes_on_the_results": {"notes": ["The undoped crystal's own electrons and holes change the coefficient by 10 μV/K or more up to 10¹⁹ per cm³ at 600 K and up to 10²⁰ at 900 K, and the second set's often at heavier doping and lower temperature too. Those values hang on the gap, and on giving electrons and holes the same relaxation time. r²SCAN usually makes a gap too narrow. HSE06 gives these bands a gap of 1.82 eV.", "The bands have a gap of 0.53 eV, against a gap of 0.48 eV without spin–orbit coupling.", "Within 0.3 eV of their bottom, the conduction bands have minima at Γ (one valley).", "The values without an axis are for grains of all orientations side by side. In so low a symmetry the axes are the conductivity's principal ones, which are found anew at each doping and temperature. It can conduct under 5% as well along the second and along the third as it does at best, so the coefficient there is of little use, and a few carriers of the other sign can set it.", "The highest power factor is sought among the dopings of 10¹⁷ to 10²¹ per cm³ that give the coefficient the carriers' own sign, and leave the Fermi level within 0.5 eV of the gap. At 600 and 900 K it is still rising at one of those limits."]}, "run_times": {"this_property": ["r²SCAN+SOC single point with band energies, 2 runs (14 atoms, 90 k-points): 20 s (bands at 54 k-points) and 58 s (bands at 241 k-points) on 16 vCPUs (AMD EPYC).", "BoltzTraP2, band interpolation and Boltzmann transport (14 atoms, 13 bands, 255 irreducible k-points): 5 s on 4 vCPUs (AMD EPYC).", "BoltzTraP2, band interpolation and search for valleys (14 atoms, 13 bands, 255 irreducible k-points): 2 s on 4 vCPUs (AMD EPYC).", "Together these used 21 vCPU-minutes."]}}